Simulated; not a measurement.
{"formula": "MgTc2O8", "space_group": "P-3m1", "property": "orbital make-up of the electronic states", "method": {"name": "r²SCAN+rVV10, with Löwdin's projections of the states", "program": "our DFT code", "known_error": "In our tests on 61 crystals, our DFT code and VASP agreed within 0.05 eV on a centre and 1 point on a share nine times in ten, but another choice of orbitals often changes a share by 10 to 60% of itself, and typically moves a centre by 0.1 eV, or by 0.3 for an early metal's d and 0.7 for a metal's p."}, "notes": ["Our DFT code projects the states on free atoms' orbitals, made orthogonal by Löwdin's method, and our own script averages over energy, so counts and shares are approximate.", "A shell's centre is the mean energy of the middle 80% of its filled states, over all its element's atoms, and its marks are the means around their 10% and 90% points. Its count includes its share of the bonds, so a formally empty shell has one too.", "What a shell has below the lowest energy that is counted, as in the 2s bands of N, O and F, is left out, so its count can be short.", "Energies are from the valence-band top, and states are counted down to −12 eV. A shell may have gaps between its marks, so its centre is a mean and needn't be a level. Weight in a distant band can pull a mark far out, and the centre too.", "The shares of the highest filled and the lowest empty state are means over any states that are degenerate with them. Those within 0.3 eV can differ, since a flatter band nearby can outweigh that state.", "The rest of the states lies in shells that aren't named, such as most elements' outer s, or in no orbital, as between the atoms. Most metals' empty p shells aren't projected on, so their neighbours' counts and shares take in part of that weight.", "The remaining notes are on the crystal's structure and ground state.", "The gap in r²SCAN+rVV10 is typically 20 to 30% too narrow, by our tests."], "structure": {"cell": {"a": 5.708, "c": 5.945}, "sites": [["Mg", "1a", 0, 0, 0], ["Tc", "2d", "1/3", "2/3", 0.2922], ["O", "2d", "1/3", "2/3", 0.5766], ["O", "6i", 0.1695, 0.8305, 0.1974]], "relaxed_in": "r²SCAN+rVV10", "starting_structure": "a guess, made by putting other elements into another crystal's structure, and relaxing or resizing it with learned potentials"}, "values": {"filled_shells": {"Tc 4d": {"electrons_per_atom": 4.2, "centre_eV": -4.24, "lower_mark_eV": -4.9, "upper_mark_eV": -3.7}, "O 2p": {"electrons_per_atom": 4.7, "centre_eV": -1.87, "lower_mark_eV": -4.6, "upper_mark_eV": -0.2}}, "shares_within_0.3_eV_of_the_valence_band_top_percent": {"O 2p": 99, "the rest": 1}, "shares_within_0.3_eV_of_the_conduction_band_bottom_percent": {"Tc 4d": 49, "O 2p": 47, "the rest": 4}, "shares_of_the_highest_filled_state_percent": {"O 2p": 99, "the rest": 1}, "shares_of_the_lowest_empty_state_percent": {"Tc 4d": 50, "O 2p": 46, "the rest": 4}}, "ground_state": {"method": "r²SCAN+rVV10", "program": "our DFT code", "energy_above_hull_meV_per_atom": 0, "magnetic_order": "none"}, "run_times": {"this_property": ["Our DFT code, r²SCAN+rVV10 single point with density of states (11 atoms, 5×5×5 k-mesh, 1,210-point k-mesh for the density of states): 14 s on 16 vCPUs (Intel Xeon)."]}}